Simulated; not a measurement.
{"formula": "Ti3Nb3Au2", "space_group": "R32", "property": "orbital make-up of the electronic states", "method": {"name": "r²SCAN, with Löwdin's projections of the states", "program": "our DFT code", "known_error": "In our tests on 61 crystals, our DFT code and VASP agreed within 0.05 eV on a centre and 1 point on a share nine times in ten, but another choice of orbitals often changes a share by 10 to 60% of itself, and typically moves a centre by 0.1 eV, or by 0.3 for an early metal's d and 0.7 for a metal's p."}, "notes": ["Our DFT code projects the states on free atoms' orbitals, made orthogonal by Löwdin's method, and our own script averages over energy, so counts and shares are approximate.", "A shell's centre is the mean energy of the middle 80% of its filled states, over all its element's atoms, and its marks are the means around their 10% and 90% points. Its count includes its share of the bonds, so a formally empty shell has one too.", "Energies are from the Fermi level, and states are counted down to −12 eV, or −17 for Ti 3d and Nb 4d. A shell may have gaps between its marks, so its centre is a mean and needn't be a level. Weight in a distant band can pull a mark far out, and the centre too.", "Densities of states are of both spins, and are converged to about 5%, except beside narrow peaks and in dips. Those at the Fermi level are averaged over about 0.1 eV, so beside a steep edge they take in its tail.", "The rest of the states lies in shells that aren't named, such as most elements' outer s, or in no orbital, as between the atoms. Most metals' empty p shells aren't projected on, so their neighbours' counts and shares take in part of that weight.", "These states are calculated without spin–orbit coupling, which would split Au 5d."], "structure": {"cell": {"a": 7.263, "c": 8.964}, "sites": [["Ti", "9d", 0.2527, 0, 0], ["Nb", "9e", 0.7559, 0, 0.5], ["Au", "6c", 0, 0, 0.24]], "relaxed_in": "r²SCAN", "starting_structure": "a guess, made by putting other elements into another crystal's structure, and relaxing or resizing it with learned potentials"}, "values": {"filled_shells": {"Ti 3d": {"electrons_per_atom": 2.9, "centre_eV": -1.48, "lower_mark_eV": -4.6, "upper_mark_eV": -0.4}, "Nb 4d": {"electrons_per_atom": 4.4, "centre_eV": -1.81, "lower_mark_eV": -5.1, "upper_mark_eV": -0.5}, "Au 5d": {"electrons_per_atom": 9.4, "centre_eV": -5.64, "lower_mark_eV": -6.0, "upper_mark_eV": -4.5}}, "states_at_the_fermi_level_per_eV_per_atom": 0.54, "mean_states_per_eV_per_atom_in_ranges_from_the_fermi_level": {"−1.5 to 0 eV": 1.15, "−0.3 to 0 eV": 0.71, "0 to 0.3 eV": 0.6, "0 to 1.5 eV": 0.93}, "shares_at_the_fermi_level_percent": {"Nb 4d": 47, "Ti 3d": 38, "Au 5d": 5, "the rest": 10}, "states_at_the_fermi_level_per_eV_per_atom_of_its_element": {"Ti 3d": 0.54, "Nb 4d": 0.67, "Au 5d": 0.11}}, "ground_state": {"method": "r²SCAN", "program": "our DFT code", "energy_above_hull_meV_per_atom": 0, "magnetic_order": "none"}, "notes_on_the_results": {"notes": ["Within 1.5 eV of the Fermi level the density of states, per eV and atom and averaged over about 0.1 eV, is highest (1.62) at −1.40 eV. It stays above half of that from −2.18 to −0.48 eV, which reaches beyond those 1.5 eV. Within 1.5 eV of the Fermi level it is lowest (0.33) at +1.40 eV."]}, "run_times": {"this_property": ["Our DFT code, r²SCAN single point with density of states (8 atoms, 7×7×7 k-mesh, 13×13×13 k-mesh for the density of states): 27 s on 16 vCPUs (AMD EPYC)."]}}